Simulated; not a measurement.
{"series": "Reactions with SiH2Cl2 in the gas: exchange of ligands, by its Si–Cl, at a precursor's CH2CHCH2", "what_changes": "the precursor, which may be a fragment of one or the product of its earlier exchanges, and may never have been made", "about": "These values are gathered from the members' own records, and the series may have further members that aren't given here. A pair of members is compared in the methods that have both. The methods disagree on it if two put it in opposite orders, each by more than any stated margin, and it's otherwise too close to tell if one is within that margin. Signs are counted likewise. A percentage is null where the mean size is within the margin. Agreement between methods doesn't show that they're right.", "quantities": [{"quantity": "the reaction's enthalpy at 298 K, in kJ/mol", "methods_and_checks": ["Single points in def2-TZVPD in PySCF, on ωB97X-D3(BJ) structures (or in a few cases ωB97X-V's) that the learned potential OrbMol-v2 proposed, with harmonic thermal terms. Each is one reaction of free molecules in the gas, which was listed by rule, and the pair may react faster in another way. Against measurements on small molecules, ωB97M-V missed three of our five marks. Its reaction enthalpies are off by 7 kJ/mol on average (8%) in 27 cases with no transition metal, which passed, and by 20 (24%) in 14 with one, which missed. Its 16 rates of abstraction are off threefold on average, which passed. Its 12 other rates are off twentyfold, and their changes between like cases by 106%, which missed. The worst are its only two of transition metals: Ti(NMe2)4 with NH3 is ten million times too slow, for no known reason, and Fe(CO)4 with H2, which changes spin, 20,000 times too fast. Its 20 activation energies are off by 7 kJ/mol (42%), which missed. In that order CCSD(T), which lacks that Ti case, is off by 6%, 16%, elevenfold, eightfold and 21%. Four more cases have no calculated rate. Nearly all the rates are of silanes and germanes, and none is of Mo, W, Ru, Rh or Ir, nor of an exchange between centres, a silylation, an addition to an oxo or a transfer of O."], "members": [{"member": "Co(CH2CHCH2)(CO)3 + SiH2Cl2 → CoCl(CO)3 + SiH2ClCH2CHCH2 (CoCl(CO)3 as a triplet)", "note": "Its own record has doubts.", "ωB97M-V": 2.4, "PW6B95-D3(BJ)": 11.6, "PBE0-D3(BJ)": 19.7, "r²SCAN-D4": 81.9}, {"member": "Ir(CH2CHCH2)(CO)3 + SiH2Cl2 → IrCl(CO)3 + SiH2ClCH2CHCH2", "note": "Its own record has doubts.", "ωB97M-V": 28.1, "PW6B95-D3(BJ)": 23.1, "PBE0-D3(BJ)": 32.3, "r²SCAN-D4": 35.1}, {"member": "Mo(CH2CHCH2)4 + SiH2Cl2 → Mo(CH2CHCH2)3Cl + SiH2ClCH2CHCH2", "note": "Its own record has doubts.", "ωB97M-V": 19.9, "PW6B95-D3(BJ)": 30.6, "PBE0-D3(BJ)": 19.0, "r²SCAN-D4": 17.2}, {"member": "Mo(CH2CHCH2)Cp(CO)2 + SiH2Cl2 → MoCpCl(CO)2 + SiH2ClCH2CHCH2 (Cp is cyclopentadienyl, C5H5)", "note": "Its own record has doubts.", "ωB97M-V": 99.9, "PW6B95-D3(BJ)": 106.3, "PBE0-D3(BJ)": 109.7, "r²SCAN-D4": 105.5}, {"member": "Ni(CH2CHCH2)2 + SiH2Cl2 → Ni(CH2CHCH2)Cl + SiH2ClCH2CHCH2", "note": "Its own record has doubts.", "ωB97M-V": 60.7, "PW6B95-D3(BJ)": 63.4, "PBE0-D3(BJ)": 63.1, "r²SCAN-D4": 77.0}, {"member": "Ni(CH2CHCH2)Cp + SiH2Cl2 → NiCpCl + SiH2ClCH2CHCH2 (Cp is cyclopentadienyl, C5H5) (NiCpCl as a triplet)", "note": "Its own record has doubts.", "ωB97M-V": 10.2, "PW6B95-D3(BJ)": 10.7, "PBE0-D3(BJ)": 8.0, "r²SCAN-D4": 52.0}, {"member": "Pt(CH2CHCH2)2 + SiH2Cl2 → Pt(CH2CHCH2)Cl + SiH2ClCH2CHCH2", "ωB97M-V": 67.5, "PW6B95-D3(BJ)": 63.3, "PBE0-D3(BJ)": 65.2, "r²SCAN-D4": 64.5}, {"member": "Rh(CH2CHCH2)(CO)2 + SiH2Cl2 → RhCl(CO)2 + SiH2ClCH2CHCH2", "ωB97M-V": 114.1, "PW6B95-D3(BJ)": 115.1, "PBE0-D3(BJ)": 112.7, "r²SCAN-D4": 117.3}, {"member": "Rh(CH2CHCH2)3 + SiH2Cl2 → Rh(CH2CHCH2)2Cl + SiH2ClCH2CHCH2", "note": "Its own record has doubts.", "ωB97M-V": 42.6, "PW6B95-D3(BJ)": 40.9, "PBE0-D3(BJ)": 42.4, "r²SCAN-D4": 48.1}, {"member": "Ru(CH2CHCH2)2(cod) + SiH2Cl2 → Ru(CH2CHCH2)(cod)Cl + SiH2ClCH2CHCH2 (cod is 1,5-cyclooctadiene, C8H12)", "note": "Its own record has doubts.", "ωB97M-V": 77.9, "PW6B95-D3(BJ)": 73.0, "PBE0-D3(BJ)": 70.6, "r²SCAN-D4": 70.9}], "agreement": {"margin": 4.0, "all methods": {"on_each_member's_sign": {"agree": 9, "disagree": 0, "too_close_to_tell": 1}, "on_each_pair's_order": {"agree": 31, "disagree": 12, "too_close_to_tell": 2}}, "PW6B95-D3(BJ) against ωB97M-V": {"on_each_member's_sign": {"agree": 9, "disagree": 0, "too_close_to_tell": 1}, "on_each_pair's_order": {"agree": 42, "disagree": 1, "too_close_to_tell": 2}, "mean_difference": 1.47, "mean_absolute_difference_as_percent_of_the_mean_size": 8.8, "mean_absolute_difference_in_changes_between_members_as_percent_of_their_mean_size": 14.9}, "PBE0-D3(BJ) against ωB97M-V": {"on_each_member's_sign": {"agree": 9, "disagree": 0, "too_close_to_tell": 1}, "on_each_pair's_order": {"agree": 41, "disagree": 1, "too_close_to_tell": 3}, "mean_difference": 1.94, "mean_absolute_difference_as_percent_of_the_mean_size": 9.2, "mean_absolute_difference_in_changes_between_members_as_percent_of_their_mean_size": 17.0}, "r²SCAN-D4 against ωB97M-V": {"on_each_member's_sign": {"agree": 9, "disagree": 0, "too_close_to_tell": 1}, "on_each_pair's_order": {"agree": 33, "disagree": 11, "too_close_to_tell": 1}, "mean_difference": 14.6, "mean_absolute_difference_as_percent_of_the_mean_size": 32.8, "mean_absolute_difference_in_changes_between_members_as_percent_of_their_mean_size": 58.2}}}, {"quantity": "the enthalpy of the fastest path's highest saddle over the free reactants at 298 K, in kJ/mol", "methods_and_checks": ["Single points in def2-TZVPD in PySCF, on ωB97X-D3(BJ) structures (or in a few cases ωB97X-V's) that the learned potential OrbMol-v2 proposed, with harmonic thermal terms. Each is one reaction of free molecules in the gas, which was listed by rule, and the pair may react faster in another way. Against measurements on small molecules, ωB97M-V missed three of our five marks. Its reaction enthalpies are off by 7 kJ/mol on average (8%) in 27 cases with no transition metal, which passed, and by 20 (24%) in 14 with one, which missed. Its 16 rates of abstraction are off threefold on average, which passed. Its 12 other rates are off twentyfold, and their changes between like cases by 106%, which missed. The worst are its only two of transition metals: Ti(NMe2)4 with NH3 is ten million times too slow, for no known reason, and Fe(CO)4 with H2, which changes spin, 20,000 times too fast. Its 20 activation energies are off by 7 kJ/mol (42%), which missed. In that order CCSD(T), which lacks that Ti case, is off by 6%, 16%, elevenfold, eightfold and 21%. Four more cases have no calculated rate. Nearly all the rates are of silanes and germanes, and none is of Mo, W, Ru, Rh or Ir, nor of an exchange between centres, a silylation, an addition to an oxo or a transfer of O."], "members": [{"member": "Co(CH2CHCH2)(CO)3 + SiH2Cl2 → CoCl(CO)3 + SiH2ClCH2CHCH2 (CoCl(CO)3 as a triplet)", "note": "Its own record has doubts.", "ωB97M-V": 107.6, "PW6B95-D3(BJ)": 103.1, "PBE0-D3(BJ)": 114.8, "r²SCAN-D4": 177.2}, {"member": "Ir(CH2CHCH2)(CO)3 + SiH2Cl2 → IrCl(CO)3 + SiH2ClCH2CHCH2", "note": "Its own record has doubts.", "ωB97M-V": 103.1, "PW6B95-D3(BJ)": 96.0, "PBE0-D3(BJ)": 105.0, "r²SCAN-D4": 112.4}, {"member": "Mo(CH2CHCH2)4 + SiH2Cl2 → Mo(CH2CHCH2)3Cl + SiH2ClCH2CHCH2", "note": "Its own record has doubts.", "ωB97M-V": 112.7, "PW6B95-D3(BJ)": 118.9, "PBE0-D3(BJ)": 106.2, "r²SCAN-D4": 113.5}, {"member": "Mo(CH2CHCH2)Cp(CO)2 + SiH2Cl2 → MoCpCl(CO)2 + SiH2ClCH2CHCH2 (Cp is cyclopentadienyl, C5H5)", "note": "Its own record has doubts.", "ωB97M-V": 143.3, "PW6B95-D3(BJ)": 143.7, "PBE0-D3(BJ)": 141.5, "r²SCAN-D4": 143.0}, {"member": "Ni(CH2CHCH2)2 + SiH2Cl2 → Ni(CH2CHCH2)Cl + SiH2ClCH2CHCH2", "note": "Its own record has doubts.", "ωB97M-V": 72.0, "PW6B95-D3(BJ)": 69.9, "PBE0-D3(BJ)": 66.9, "r²SCAN-D4": 48.9}, {"member": "Ni(CH2CHCH2)Cp + SiH2Cl2 → NiCpCl + SiH2ClCH2CHCH2 (Cp is cyclopentadienyl, C5H5) (NiCpCl as a triplet)", "note": "Its own record has doubts.", "ωB97M-V": 80.1, "PW6B95-D3(BJ)": 72.0, "PBE0-D3(BJ)": 67.1, "r²SCAN-D4": 104.4}, {"member": "Pt(CH2CHCH2)2 + SiH2Cl2 → Pt(CH2CHCH2)Cl + SiH2ClCH2CHCH2", "ωB97M-V": 80.5, "PW6B95-D3(BJ)": 78.9, "PBE0-D3(BJ)": 73.1, "r²SCAN-D4": 75.2}, {"member": "Rh(CH2CHCH2)(CO)2 + SiH2Cl2 → RhCl(CO)2 + SiH2ClCH2CHCH2", "ωB97M-V": 92.4, "PW6B95-D3(BJ)": 90.7, "PBE0-D3(BJ)": 87.1, "r²SCAN-D4": 85.3}, {"member": "Rh(CH2CHCH2)3 + SiH2Cl2 → Rh(CH2CHCH2)2Cl + SiH2ClCH2CHCH2", "note": "Its own record has doubts.", "ωB97M-V": 66.2, "PW6B95-D3(BJ)": 58.4, "PBE0-D3(BJ)": 67.0, "r²SCAN-D4": 77.2}, {"member": "Ru(CH2CHCH2)2(cod) + SiH2Cl2 → Ru(CH2CHCH2)(cod)Cl + SiH2ClCH2CHCH2 (cod is 1,5-cyclooctadiene, C8H12)", "note": "Its own record has doubts.", "ωB97M-V": 135.2, "PW6B95-D3(BJ)": 126.9, "PBE0-D3(BJ)": 126.0, "r²SCAN-D4": 129.5}], "agreement": {"margin": 4.0, "all methods": {"on_each_member's_sign": {"agree": 10, "disagree": 0}, "on_each_pair's_order": {"agree": 35, "disagree": 6, "too_close_to_tell": 4}}, "PW6B95-D3(BJ) against ωB97M-V": {"on_each_member's_sign": {"agree": 10, "disagree": 0}, "on_each_pair's_order": {"agree": 43, "disagree": 0, "too_close_to_tell": 2}, "mean_difference": -3.46, "mean_absolute_difference_as_percent_of_the_mean_size": 4.8, "mean_absolute_difference_in_changes_between_members_as_percent_of_their_mean_size": 17.2}, "PBE0-D3(BJ) against ωB97M-V": {"on_each_member's_sign": {"agree": 10, "disagree": 0}, "on_each_pair's_order": {"agree": 39, "disagree": 1, "too_close_to_tell": 5}, "mean_difference": -3.84, "mean_absolute_difference_as_percent_of_the_mean_size": 5.9, "mean_absolute_difference_in_changes_between_members_as_percent_of_their_mean_size": 22.6}, "r²SCAN-D4 against ωB97M-V": {"on_each_member's_sign": {"agree": 10, "disagree": 0}, "on_each_pair's_order": {"agree": 37, "disagree": 5, "too_close_to_tell": 3}, "mean_difference": 7.35, "mean_absolute_difference_as_percent_of_the_mean_size": 15.8, "mean_absolute_difference_in_changes_between_members_as_percent_of_their_mean_size": 85.0}}}]}